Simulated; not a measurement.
{"material": "Fd-3m Si(111) on P3₁21 GaAsO₄(0001)", "family": "junctions of semiconductors and insulators", "design": {"substrate": "GaAsO4", "film": "Si", "fit": 1}, "method": "One abrupt interface between two stoichiometric slabs in vacuum, at 0 K, with the film strained to the substrate. Indices are on the axes of each space group's standard setting. Each crystal was relaxed beforehand in r²SCAN+rVV10 in VASP. The learned potential PET-MAD ranked its faces and endings, and with D3 chose the arrangement, and but for magnetic metals and some other magnets set the film's thinning and inner displacements and each slab's far face, which DFT holds as they are. r²SCAN+rVV10 in our DFT code (PAW, 480 eV, dipole correction) relaxed up to 6 Å on each side of the interface, and the same atoms of each slab alone, for up to three pairs of endings. The values are those of the pair with the highest work of separation less the cost of its two cuts, which is the potential's less what the bare slabs gain in DFT. Band edges are those of the unstrained bulk crystals in HSE06, plus any spin–orbit shift from r²SCAN in VASP, lined up by the atoms' potentials in each slab's middle, and followed to the interface along any field there.", "check_against_measurements": {"summary": "The valence offsets were compared with published measurements on 103 pairs, whatever face was measured, and the conduction offsets on 40, many of them derived from measured gaps. They were 0.91 and 0.93 eV off (root mean square). Half of the valence offsets were within 0.38 eV, but 19 missed by over 1 eV, and the worst by 3.9 eV. Sorted afterwards, those with a face that is said to be made neutral by a partly filled plane, or with a warning of a field, did no better than predicting no change, and those with a gap of over 6 eV were about 1.2 eV off. The work and the dipole are unchecked. About a fifth of the library was added after this comparison: most of its magnets, ordered alloys and semimetals, every crystal of over 24 atoms, and those with Pr, Nd or a noble gas.", "properties": {"valence offset": {"bar": "missed, with a mean error in a change of 0.92 eV, against a bar of 0.35 and 1.76 for predicting no change", "least_change_taken_as_resolved": "0.95 eV"}, "conduction offset": {"bar": "missed, with a mean error in a change of 0.70 eV, against a bar of 0.35 and 1.42 for predicting no change", "least_change_taken_as_resolved": "0.95 eV"}}}, "known_limit": "Our DFT code often warns that a k-mesh, which is shifted off Γ, lacks the crystal's symmetry. For 107 bulk crystals with that warning, the HSE06 gaps were within 0.1 eV of VASP's. Its effect on the slabs is untested.", "warnings": ["Nothing tests how far the two crystals would react in time, or whether this interface could be grown. Other faces, endings or oxygen contents can give very different values."], "caution": "Some of these results are doubtful; see the notes after them.", "substrate": {"formula": "GaAsO4", "space_group": "P3_121", "lattice_lengths_A": [4.926, 4.926, 11.423], "face": "(0001)", "cells_in_the_ending": 4, "outer_planes_before_relaxing": "Ga₂, O₄ at 0.5 Å, O₄ at 1.5 Å, As₄ at 1.9 Å", "on_the_relaxed_bare_face": "each element's outermost atom lies at a depth of 0.0 Å for O, 0.6 Å for Ga and 1.3 Å for As", "hse06_gap_eV": 5.31, "r2scan_rvv10_gap_without_spin_orbit_coupling_eV": 4.0, "spin_orbit_coupling_included": true, "bare_ionisation_energy_eV": 9.93, "bare_electron_affinity_eV": 4.62}, "film": {"formula": "Si", "space_group": "Fd-3m", "lattice_lengths_A": [5.431, 5.431, 5.431], "face": "(111)", "cells_in_the_ending": 1, "outer_planes_before_relaxing": "Si, Si at 0.8 Å", "note": "The lattice lengths are the unstrained crystal's, and the bare levels the strained film's.", "hse06_gap_eV": 1.12, "r2scan_rvv10_gap_without_spin_orbit_coupling_eV": 0.72, "spin_orbit_coupling_included": false, "bare_ionisation_energy_eV": 5.17, "bare_electron_affinity_eV": 4.05}, "fit": "7 cells of Si(111) on 4 of GaAsO₄(0001), with [3-1-2] along [11-20], in 84.1 Å² and 239 atoms; the film is strained by −3.0% and −3.0% in the plane and +1.6% along its normal", "values": {"valence_offset_eV": 3.76, "conduction_offset_eV": -0.43, "work_of_separation_J_per_m2": 2.46, "shortest_distance_across_A": 1.62, "interface_dipole_eV": -0.99, "alignment": "straddling (type I), with the lower conduction edge in Si and the higher valence edge in Si"}, "standard_errors": {}, "definitions": {"valence_offset_eV": "The film's valence edge less the substrate's.", "conduction_offset_eV": "The film's conduction edge less the substrate's.", "work_of_separation_J_per_m2": "The energy to part the interface into two relaxed slabs, with the film still strained.", "shortest_distance_across_A": "The shortest distance between an atom of the substrate and one of the film.", "interface_dipole_eV": "How far joining raises the film's levels against the substrate's, from where a common vacuum level puts them."}, "search": ["the learned potential PET-MAD, with D3's dispersion, relaxed 32 placings, and has a work of separation of 2.33 J/m² for this one", "GaAsO₄(0001) is made neutral by a partly filled outer plane, and ends, before relaxing and in 4 cells of its face, in Ga₂, O₄ at 0.5 Å, O₄ at 1.5 Å, As₄ at 1.9 Å", "Si ends, before relaxing and in one cell of its face, in Si, Si at 0.8 Å", "the far face of Si, away from the interface, is capped with hydrogen, which the count of atoms includes"], "other_endings": [], "bonding": "shortest distance across 1.62 Å (Si–O, the film's atom first); contacts within 1.17 times their covalent radii and 0.7 Å of both atoms' shortest: Si–O 5.9 per nm² at 1.62–1.75 Å, Si–Ga 2.4 per nm² at 2.31–2.34 Å, Si–As 1.2 per nm² at 2.64 Å", "structure": {"cell_A": [[9.852, 0.0, 0.0], [-4.926, 8.532, 0.0], [0.0, 0.0, 57.6]], "symbols": "Ga Ga O O O O O O O O As As As As O O O O O O O O Ga Ga Ga Ga O O O O O O O O As As As As O O O O O O O O Ga Ga Ga Ga O O O O O O O O As As As As O O O O O O O O Ga Ga Ga Ga O O O O O O O O As As As As O O O O O O O O Ga Ga Ga Ga O O O O O O O O As As As As O O O O O O O O Ga Ga Si Si Si Si Si Si Si Si Si Si Si Si Si Si Si Si H Si Si Si Si Si Si Si Si Si Si Si Si Si Si Si Si H Si Si Si Si Si Si Si Si Si Si Si Si Si Si Si Si H Si Si Si Si Si Si Si Si Si Si Si Si Si Si Si Si H Si Si Si Si Si Si Si Si Si Si Si Si Si Si Si Si H Si Si Si Si Si Si Si Si Si Si Si Si Si Si Si Si H Si Si Si Si Si Si Si Si Si Si Si Si Si Si Si Si H", "substrate_atoms": 120, "positions_from_the_learned_potential_A": [[-2.51, 5.53, 7.17], [4.88, 1.26, 7.13], [6.33, 0.18, 6.66], [5.84, 4.57, 6.75], [3.4, 0.29, 6.76], [-1.09, 4.41, 6.68], [0.31, 6.69, 8.19], [3.99, 2.81, 7.34], [-3.39, 7.11, 7.31], [7.69, 2.4, 8.19], [1.41, 7.93, 8.23], [4.76, 4.16, 8.01], [-2.62, 8.44, 8.0], [-1.06, 3.64, 8.24], [5.53, 0.83, 8.92], [3.65, 5.36, 8.39], [1.2, 1.1, 8.4], [-1.85, 5.08, 8.95], [2.88, 7.89, 9.06], [5.51, 3.79, 9.46], [-1.88, 8.07, 9.45], [0.43, 3.59, 9.04], [3.78, 6.48, 9.89], [6.36, 2.22, 9.91], [-1.05, 6.51, 9.91], [1.31, 2.19, 9.91], [7.97, 2.64, 10.67], [5.47, 6.77, 10.55], [3.01, 2.49, 10.54], [0.56, 6.9, 10.67], [2.95, 5.91, 11.43], [5.45, 1.76, 11.52], [-1.93, 6.03, 11.52], [0.49, 1.63, 11.45], [-1.09, 1.89, 11.93], [-3.55, 6.16, 11.93], [3.83, 1.89, 11.93], [1.37, 6.16, 11.93], [8.14, 0.37, 12.35], [5.68, 4.64, 12.35], [3.22, 0.37, 12.35], [0.75, 4.64, 12.35], [1.13, 7.15, 13.29], [3.6, 2.88, 13.29], [-3.79, 7.15, 13.29], [-1.33, 2.88, 13.29], [7.12, 0.0, 13.84], [4.66, 4.27, 13.84], [-2.73, 8.53, 13.84], [-0.26, 4.27, 13.84], [6.06, 1.39, 14.38], [3.6, 5.65, 14.38], [1.13, 1.39, 14.38], [-1.33, 5.65, 14.38], [3.22, 8.16, 15.33], [5.68, 3.89, 15.33], [-1.71, 8.16, 15.33], [0.75, 3.89, 15.33], [3.83, 6.64, 15.74], [6.3, 2.37, 15.74], [-1.09, 6.64, 15.74], [1.37, 2.37, 15.74], [7.92, 2.6, 16.15], [5.46, 6.87, 16.15], [3.0, 2.6, 16.15], [0.53, 6.87, 16.15], [3.1, 5.94, 17.1], [5.56, 1.68, 17.1], [-1.83, 5.94, 17.1], [0.63, 1.68, 17.1], [-1.1, 1.9, 17.64], [6.29, 6.17, 17.64], [3.83, 1.9, 17.64], [1.36, 6.17, 17.64], [8.08, 0.29, 18.19], [5.62, 4.55, 18.19], [3.16, 0.29, 18.19], [0.7, 4.55, 18.19], [1.18, 7.24, 19.14], [3.64, 2.97, 19.14], [-3.75, 7.24, 19.14], [-1.29, 2.97, 19.14], [7.11, 0.0, 19.55], [4.65, 4.27, 19.55], [2.18, 0.0, 19.55], [-0.28, 4.27, 19.55], [6.09, 1.3, 19.85], [3.59, 5.52, 19.99], [1.3, 1.34, 20.07], [-1.26, 5.55, 20.05], [3.11, 8.18, 20.91], [5.59, 4.03, 20.92], [-1.83, 8.13, 20.94], [0.78, 4.02, 20.85], [3.55, 6.49, 21.54], [6.41, 2.46, 21.21], [-0.95, 6.61, 21.5], [1.5, 2.49, 21.51], [8.11, 2.74, 21.71], [5.35, 6.65, 22.03], [3.12, 2.98, 22.32], [0.64, 6.91, 22.27], [2.87, 6.1, 23.18], [5.5, 1.63, 22.62], [-2.11, 5.75, 22.96], [0.43, 1.84, 22.89], [8.41, 1.55, 22.97], [-3.51, 6.7, 23.34], [4.22, 2.33, 23.44], [1.23, 6.21, 23.78], [9.21, 0.34, 24.94], [5.72, 6.13, 24.83], [3.48, 1.41, 24.59], [0.49, 4.66, 23.65], [-0.06, 7.34, 24.66], [5.02, 3.52, 24.48], [-2.92, 8.2, 23.68], [8.06, 2.69, 24.27], [1.11, 1.11, 24.47], [-1.24, 4.44, 24.26], [7.29, 2.7, 49.44], [5.89, 1.08, 48.63], [5.89, 1.07, 46.29], [8.0, 0.66, 45.46], [8.0, 0.65, 43.11], [7.29, 2.68, 42.28], [7.29, 2.68, 39.93], [5.89, 1.06, 39.09], [5.89, 1.06, 36.74], [8.0, 0.65, 35.9], [8.0, 0.65, 33.55], [7.29, 2.68, 32.72], [7.26, 2.65, 30.38], [5.91, 1.08, 29.31], [6.03, 1.11, 26.83], [8.35, 0.68, 26.29], [7.3, 2.71, 50.94], [3.78, 1.48, 49.44], [-2.56, 8.39, 48.63], [-2.56, 8.38, 46.29], [-0.44, 7.97, 45.46], [-0.45, 7.97, 43.11], [3.78, 1.47, 42.28], [3.78, 1.47, 39.93], [-2.56, 8.37, 39.09], [-2.56, 8.37, 36.74], [-0.45, 7.97, 35.9], [-0.45, 7.97, 33.55], [3.78, 1.47, 32.72], [3.81, 1.47, 30.28], [-2.52, 8.34, 29.46], [-2.49, 8.35, 27.08], [-0.31, 7.9, 26.18], [3.78, 1.49, 50.94], [1.66, 7.58, 49.44], [0.26, 5.95, 48.63], [0.26, 5.94, 46.29], [2.37, 5.54, 45.46], [2.37, 5.53, 43.11], [1.66, 7.56, 42.28], [1.66, 7.56, 39.93], [0.26, 5.93, 39.09], [0.26, 5.93, 36.74], [2.37, 5.53, 35.9], [2.37, 5.53, 33.55], [1.66, 7.56, 32.72], [1.67, 7.64, 30.37], [0.29, 5.96, 29.68], [0.3, 6.03, 27.39], [2.23, 5.68, 26.19], [1.67, 7.58, 50.94], [0.26, 0.26, 49.44], [3.78, 7.17, 48.63], [3.78, 7.16, 46.29], [5.89, 6.75, 45.46], [5.89, 6.75, 43.11], [0.26, 0.25, 42.28], [0.26, 0.25, 39.93], [3.78, 7.15, 39.09], [3.78, 7.15, 36.74], [5.89, 6.75, 35.9], [5.89, 6.75, 33.55], [0.26, 0.25, 32.72], [0.3, 0.23, 30.36], [3.77, 7.15, 29.57], [3.72, 7.13, 27.24], [5.83, 6.67, 26.43], [0.26, 0.27, 50.94], [-1.85, 6.36, 49.44], [6.59, 4.73, 48.63], [6.59, 4.72, 46.29], [-1.15, 4.32, 45.46], [-1.15, 4.31, 43.11], [-1.85, 6.34, 42.28], [-1.85, 6.34, 39.93], [6.59, 4.72, 39.09], [6.59, 4.72, 36.74], [-1.15, 4.31, 35.9], [-1.15, 4.31, 33.55], [-1.85, 6.34, 32.72], [-1.87, 6.34, 30.39], [6.56, 4.7, 29.61], [6.53, 4.68, 27.3], [-1.17, 4.49, 26.6], [-1.85, 6.36, 50.94], [0.96, 3.92, 49.44], [-0.45, 2.3, 48.63], [-0.45, 2.29, 46.29], [1.67, 1.88, 45.46], [1.66, 1.87, 43.11], [0.96, 3.9, 42.28], [0.96, 3.9, 39.93], [-0.45, 2.28, 39.09], [-0.45, 2.28, 36.74], [1.66, 1.87, 35.9], [1.66, 1.87, 33.55], [0.96, 3.9, 32.72], [1.0, 3.9, 30.4], [-0.46, 2.29, 29.64], [-0.44, 2.42, 27.35], [1.65, 1.95, 26.54], [0.96, 3.92, 50.94], [4.48, 5.14, 49.44], [3.07, 3.51, 48.63], [3.07, 3.51, 46.29], [5.19, 3.1, 45.46], [5.18, 3.09, 43.11], [4.48, 5.12, 42.28], [4.48, 5.12, 39.93], [3.07, 3.5, 39.09], [3.07, 3.5, 36.74], [5.18, 3.09, 35.9], [5.18, 3.09, 33.55], [4.48, 5.12, 32.72], [4.45, 5.11, 30.4], [3.08, 3.52, 29.44], [3.07, 3.65, 27.06], [5.16, 3.19, 26.13], [4.48, 5.14, 50.94]], "relaxed_positions_A": [[-2.51, 5.53, 7.17], [4.88, 1.26, 7.13], [6.33, 0.18, 6.66], [5.84, 4.57, 6.75], [3.4, 0.29, 6.76], [-1.09, 4.41, 6.68], [0.31, 6.69, 8.19], [3.99, 2.81, 7.34], [-3.39, 7.11, 7.31], [7.69, 2.4, 8.19], [1.41, 7.93, 8.23], [4.76, 4.16, 8.01], [-2.62, 8.44, 8.0], [-1.06, 3.64, 8.24], [5.53, 0.83, 8.92], [3.65, 5.36, 8.39], [1.2, 1.1, 8.4], [-1.85, 5.08, 8.95], [2.88, 7.89, 9.06], [5.51, 3.79, 9.46], [-1.88, 8.07, 9.45], [0.43, 3.59, 9.04], [3.78, 6.48, 9.89], [6.36, 2.22, 9.91], [-1.05, 6.51, 9.91], [1.31, 2.19, 9.91], [7.97, 2.64, 10.67], [5.47, 6.77, 10.55], [3.01, 2.49, 10.54], [0.56, 6.9, 10.67], [2.95, 5.91, 11.43], [5.45, 1.76, 11.52], [-1.93, 6.03, 11.52], [0.49, 1.63, 11.45], [-1.09, 1.89, 11.93], [-3.55, 6.16, 11.93], [3.83, 1.89, 11.93], [1.37, 6.16, 11.93], [8.14, 0.37, 12.35], [5.68, 4.64, 12.35], [3.22, 0.37, 12.35], [0.75, 4.64, 12.35], [1.13, 7.15, 13.29], [3.6, 2.88, 13.29], [-3.79, 7.15, 13.29], [-1.33, 2.88, 13.29], [7.12, 0.0, 13.84], [4.66, 4.27, 13.84], [-2.73, 8.53, 13.84], [-0.26, 4.27, 13.84], [6.06, 1.39, 14.38], [3.6, 5.65, 14.38], [1.13, 1.39, 14.38], [-1.33, 5.65, 14.38], [3.22, 8.16, 15.33], [5.68, 3.89, 15.33], [-1.71, 8.16, 15.33], [0.75, 3.89, 15.33], [3.83, 6.64, 15.74], [6.3, 2.37, 15.74], [-1.09, 6.64, 15.74], [1.37, 2.37, 15.74], [7.92, 2.6, 16.15], [5.46, 6.87, 16.15], [3.0, 2.6, 16.15], [0.53, 6.87, 16.15], [3.1, 5.94, 17.1], [5.56, 1.68, 17.1], [-1.83, 5.94, 17.1], [0.63, 1.68, 17.1], [-1.1, 1.9, 17.64], [6.29, 6.17, 17.64], [3.83, 1.9, 17.64], [1.36, 6.17, 17.64], [8.08, 0.29, 18.19], [5.62, 4.55, 18.19], [3.16, 0.29, 18.19], [0.7, 4.55, 18.19], [1.18, 7.24, 19.14], [3.64, 2.97, 19.14], [-3.75, 7.24, 19.14], [-1.29, 2.97, 19.14], [7.11, 0.0, 19.55], [4.65, 4.27, 19.55], [2.18, 0.0, 19.55], [-0.28, 4.27, 19.55], [6.07, 1.29, 19.81], [3.61, 5.54, 19.95], [1.29, 1.33, 20.07], [-1.23, 5.55, 20.06], [3.12, 8.19, 20.9], [5.52, 4.02, 20.95], [-1.79, 8.14, 20.92], [0.81, 3.99, 20.82], [3.56, 6.49, 21.52], [6.38, 2.45, 21.16], [-0.91, 6.64, 21.52], [1.39, 2.43, 21.56], [8.06, 2.75, 21.67], [5.36, 6.74, 21.99], [2.92, 2.7, 22.65], [0.72, 6.9, 22.26], [2.91, 5.89, 23.09], [5.46, 1.57, 22.54], [-2.11, 5.83, 22.91], [0.26, 1.78, 22.85], [8.26, 1.58, 22.98], [-3.5, 6.78, 23.31], [4.26, 2.18, 23.51], [1.29, 6.12, 23.76], [9.08, 0.38, 24.93], [5.73, 6.15, 24.77], [3.85, 1.05, 24.69], [0.48, 4.61, 23.58], [-0.2, 7.16, 24.62], [4.93, 3.43, 24.51], [-2.99, 8.32, 23.67], [7.95, 2.78, 24.23], [0.92, 1.16, 24.47], [-1.24, 4.5, 24.24], [7.3, 2.72, 49.43], [5.89, 1.09, 48.61], [5.89, 1.08, 46.27], [8.0, 0.68, 45.44], [8.0, 0.67, 43.09], [7.3, 2.7, 42.26], [7.3, 2.7, 39.91], [5.89, 1.08, 39.07], [5.89, 1.08, 36.72], [8.0, 0.67, 35.88], [8.0, 0.67, 33.53], [7.3, 2.7, 32.7], [7.25, 2.65, 30.36], [5.9, 1.06, 29.32], [6.0, 1.09, 26.86], [8.28, 0.75, 26.33], [7.3, 2.72, 50.92], [3.78, 1.5, 49.43], [-2.56, 8.41, 48.61], [-2.55, 8.4, 46.27], [-0.44, 7.99, 45.44], [-0.44, 7.98, 43.09], [3.78, 1.48, 42.26], [3.78, 1.48, 39.91], [-2.55, 8.39, 39.07], [-2.56, 8.39, 36.72], [-0.44, 7.98, 35.88], [-0.44, 7.98, 33.53], [3.78, 1.48, 32.7], [3.8, 1.48, 30.26], [-2.52, 8.34, 29.43], [-2.5, 8.35, 27.05], [-0.52, 8.29, 25.73], [3.78, 1.5, 50.92], [1.67, 7.59, 49.43], [0.26, 5.97, 48.61], [0.26, 5.96, 46.27], [2.37, 5.55, 45.44], [2.37, 5.55, 43.09], [1.67, 7.58, 42.26], [1.67, 7.58, 39.91], [0.26, 5.95, 39.07], [0.26, 5.95, 36.72], [2.37, 5.55, 35.88], [2.37, 5.55, 33.53], [1.67, 7.58, 32.7], [1.66, 7.63, 30.36], [0.29, 5.97, 29.59], [0.2, 6.25, 27.31], [2.17, 5.76, 26.23], [1.67, 7.6, 50.92], [0.26, 0.28, 49.43], [3.78, 7.19, 48.61], [3.78, 7.18, 46.27], [5.89, 6.77, 45.44], [5.89, 6.76, 43.09], [0.26, 0.26, 42.26], [0.26, 0.26, 39.91], [3.78, 7.17, 39.07], [3.78, 7.17, 36.72], [5.89, 6.76, 35.88], [5.89, 6.76, 33.53], [0.26, 0.26, 32.7], [0.3, 0.25, 30.33], [3.76, 7.15, 29.56], [3.73, 7.2, 27.22], [5.81, 6.69, 26.39], [0.26, 0.29, 50.92], [-1.85, 6.38, 49.43], [6.59, 4.75, 48.61], [6.59, 4.74, 46.27], [-1.14, 4.33, 45.44], [-1.15, 4.33, 43.09], [-1.85, 6.36, 42.26], [-1.85, 6.36, 39.91], [6.59, 4.73, 39.07], [6.59, 4.73, 36.72], [-1.15, 4.33, 35.88], [-1.15, 4.33, 33.53], [-1.85, 6.36, 32.7], [-1.85, 6.34, 30.36], [6.55, 4.71, 29.6], [6.53, 4.72, 27.29], [-1.18, 4.59, 26.58], [-1.85, 6.38, 50.92], [0.96, 3.94, 49.43], [-0.44, 2.31, 48.61], [-0.44, 2.3, 46.27], [1.67, 1.9, 45.44], [1.67, 1.89, 43.09], [0.96, 3.92, 42.26], [0.96, 3.92, 39.91], [-0.44, 2.3, 39.07], [-0.44, 2.3, 36.72], [1.67, 1.89, 35.88], [1.67, 1.89, 33.53], [0.96, 3.92, 32.7], [0.99, 3.92, 30.38], [-0.46, 2.31, 29.62], [-0.46, 2.51, 27.34], [1.61, 1.97, 26.52], [0.96, 3.94, 50.92], [4.48, 5.16, 49.43], [3.07, 3.53, 48.61], [3.08, 3.52, 46.27], [5.19, 3.12, 45.44], [5.19, 3.11, 43.09], [4.48, 5.14, 42.26], [4.48, 5.14, 39.91], [3.07, 3.51, 39.07], [3.07, 3.51, 36.72], [5.19, 3.11, 35.88], [5.19, 3.11, 33.53], [4.48, 5.14, 32.7], [4.44, 5.12, 30.38], [3.06, 3.53, 29.43], [3.03, 3.69, 27.04], [5.13, 3.2, 26.2], [4.48, 5.16, 50.92]], "largest_force_eV_per_A": 0.071}, "notes_on_the_results": {"warnings": ["GaAsO₄'s bare levels, and so the dipole, are those of its partly filled plane, and may be far from a real surface's. So may the line-up, where the crystals hardly bond.", "Alone, the slab of Si has states deep in its gap, as a face that isn't fully reconstructed does. Its bare levels, the dipole and the work may therefore be far from a real surface's, and so may the line-up where the crystals hardly bond.", "The joined cell has next to no gap in r²SCAN, so the offsets depend on how the states there are filled.", "The joined cell has rearranged, moving an atom of Ga in GaAsO₄ by 1.9 Å, and another search could end elsewhere.", "The crystals have begun to react or mix, and the values include that. These atoms have lost at least half of their shortest bonds to their own crystal, and are bonded to the other: 1 O of GaAsO₄ (from As to Si) and 1 O of GaAsO₄ (from Ga to Si).", "Alone, the slab of GaAsO₄ has rearranged, moving an atom of O by 1.9 Å. Its bare levels are that slab's, and the work is measured against it."]}, "run_times": ["structure search with the learned potential PET-MAD and D3 (239 atoms): 839 s on 16 vCPUs (AMD EPYC).", "r²SCAN+rVV10 potentials and edges of a bulk crystal in our DFT code, 2 runs (2 to 18 atoms): 5 to 16 s each on 16 vCPUs (AMD EPYC, Intel Xeon).", "HSE06 band edges of a bulk crystal in our DFT code, 2 runs (2 to 18 atoms): 6 to 16 s each on 16 vCPUs (AMD EPYC, Intel Xeon).", "r²SCAN+rVV10 relaxation of a slab in our DFT code, 3 runs (119 to 239 atoms): 66 to 1,511 s each on 16 vCPUs (AMD EPYC, Intel Xeon).", "r²SCAN+rVV10 single point of a slab in our DFT code (239 atoms): 341 s on 60 vCPUs (AMD EPYC).", "r²SCAN+rVV10 single point of a slab in our DFT code, 2 runs (119 to 120 atoms): 224 to 268 s each on 16 vCPUs (Intel Xeon)."]}